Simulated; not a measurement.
{"capacitor": "A film of wurtzite Al₀.₆₇Sc₀.₃₃N (0001), 8 cation planes thick, at the polar bulk's lattice, between Ti-ended TiN(111) electrodes, polarised upwards, with one N vacancy in the layer of cation plane 6", "model": "It's a periodic stack at 0 K, which starts as one domain with abrupt, coherent interfaces, though the search may move their outermost anions. One slab of the electrode joins the film's top to the next image's bottom, which shorts the capacitor. The cell's area is 55.3 Å², each plane has 6 of the film's cations, and the electrodes are strained onto it. The alloy is one ordered arrangement, with the same composition in every layer, and its rarer cations in zigzag chains of neighbours across the film, so its gap can differ from a random alloy's. Unless a change is named, the film starts stoichiometric, in whole bilayers. Polarisation is counted from the flat, layered form's, so it points to the metal-polar face.", "method": "Plane-wave PAW DFT in VASP 6.6.1 at 520 eV, with 3 irreducible k-points, Gaussian smearing of 0.15 eV and no spin. For each face the learned potential PET-MAD proposed structures, from a basin-hopping search of the registry and the outermost atoms' places, at one orientation of the electrode. Where it found several low ones, they were ranked by three DFT steps each, in a film of 6 cation planes whose middle was held as in the bulk. The whole stack's atoms and its third cell vector were then relaxed in r²SCAN+rVV10, with PET-MAD proposing the steps. Every other method is a single point on that structure. In that relaxed stack PET-MAD tried 6 anions to take. After three DFT steps its best starts had 0.00 eV and 0.01 eV (from the unrelaxed site) over the one that was relaxed in r²SCAN+rVV10, as a neutral cell. The defect repeats every 55 Å² (1.8×10¹⁴ cm⁻²), with its nearest image 5.6 Å away. A defect can trade electrons with the electrodes, and a charged one is then a sheet of charge, which can cost more than a dilute one would. The N goes to N₂ at 0 K, with no zero-point energy or correction of the molecule's binding. Where atoms took each other's sites, the defect is given where it ended. The emptied site is carried with the cation planes beside it. The bands' shifts are those of the electrostatic potential at the cations. A barrier is the distance from the Fermi level to the film's band edge, extrapolated to its outermost cations along the straight line of the electrostatic potential at its middle's atoms, whose slope is the field. In a polar (001) fluorite that line is fitted with a tail from each face, which falls to 31% a plane, so its field is the one that the middle would have without the faces' distortions. r²SCAN+rVV10's edges are those of a crystal that repeats the film's middle, on a Γ-centred mesh and without spin–orbit coupling. A layer's offset is null where it lacks a fifth or more of the bulk's anions.", "known_errors": "These energies have no measured values to be checked against. Faces of nearly the same energy can have very different barriers, and the search can miss a lower one. Between HfO₂, Hf₀.₅Zr₀.₅O₂ and ZrO₂ on one electrode, beyond the usual shift between those films, 30% of the barriers differed by over 0.25 eV (14% of their mean), and the worst by 2.5 eV, which can reverse the change on switching. So such a difference may come from the face that was found, and not from the film or electrode.", "numerical_checks": "The relaxation took 5 DFT points, and left a largest force of 0.019 eV/Å. A single point with spin ended with no moment over 0.05 µB.", "doubts": ["The electrode is strained by up to 5.6%."], "the_film's_bulk": {"lattice": "stress-free", "atoms_in_its_cell": 12, "that_cell's_r²SCAN+rVV10_edges_A": [5.636, 5.657, 4.96], "angles_deg": [90.0, 90.0, 119.9], "gaps_eV": {"r²SCAN+rVV10": 3.28, "PBEsol": 2.8, "LDA": 2.75, "RPBE": 2.94, "TASK": 3.93, "HSE06": 4.2}, "the_polar_phase's_r²SCAN+rVV10_polarisation_across_the_film_uC_per_cm2": 106.3, "its_PBEsol_optical_permittivity": 5.7}, "the_electrodes": {"crystal": "rock-salt TiN", "face": "Ti-ended TiN(111)", "r²SCAN+rVV10_bulk_a_b_c_A": [4.222, 4.222, 4.222], "principal_strains_to_fit_the_film_percent": [-5.1, -5.6], "atomic_planes": 7, "atoms_in_its_first_plane": {"Ti": 8}}, "energy_to_make_it_eV": {"r²SCAN+rVV10": 4.7, "PBEsol": 4.15, "LDA": 4.58, "RPBE": 3.66, "the_methods_agree_in_sign": "yes", "PBEsol_on_a_finer_k-mesh": 4.15}, "without_the_defect": {"outcome": "It stays polar, with 106% of the bulk's polarisation across its middle.", "r²SCAN+rVV10_barriers_at_the_bottom_and_top_eV": {"for_electrons": [0.73, 1.78], "for_holes": [2.67, 1.62]}, "r²SCAN+rVV10_upward_field_MV_per_cm": 6.0}, "r²SCAN+rVV10_surroundings": {"the_emptied_site": {"height_above_the_bottom_cation_plane_A": 11.78, "its_nearest_atoms_before_A": "Al 1.88; Al 1.88; Al 1.89; Sc 2.10", "and_after_A": "Al 1.87; Al 1.94; Al 1.94; Sc 2.10; N 2.93; N 2.96; N 2.99; N 2.99"}, "electrons_that_the_electrode's_own_atoms_gain_at_the_bottom_and_top_by_Bader": [0.16, -0.01], "cation_planes_from_the_bottom": {"height_A": [0.0, 2.45, 4.92, 7.4, 9.88, 12.38, 14.89, 17.44], "cations'_offset_above_their_layer's_anions_A": [0.6, 0.49, 0.49, 0.5, 0.49, 0.55, 0.59, 0.63], "that_offset_in_the_bulk_A": [0.5, 0.5, 0.5, 0.5, 0.5, 0.5, 0.5, 0.5], "states_at_the_Fermi_level_per_eV_and_cation": [0.048, 0.008, 0.00085, 0.00016, 0.00014, 0.00075, 0.0042, 0.015], "cations'_mean_Bader_charge_e": [2.14, 2.23, 2.23, 2.23, 2.1, 2.08, 2.22, 1.69], "that_offset_without_the_defect_A": [0.63, 0.53, 0.53, 0.54, 0.54, 0.54, 0.53, 0.56], "the_defect's_shift_of_the_bands_against_the_Fermi_level_eV": [-0.06, -0.23, -0.41, -0.6, -0.78, -0.96, -0.5, -0.24]}}, "r²SCAN+rVV10_structure": {"formula": "Sc16N71Al32Ti32", "cell_A": [[5.636, 0.0, 0.0], [0.0, 9.81, 0.0], [0.175, -4.834, 29.968]], "only_these_atoms_are_printed": "those within 4.5 Å of the defect", "the_emptied_site_x_y_z_A": [2.92, 8.06, 11.78], "atoms_x_y_z_A": "N 1.82 6.68 9.32; N 4.62 8.03 9.33; N 4.87 4.91 9.48; N 2.05 9.79 9.58; Sc 2.78 4.89 9.81; Sc 5.58 0.02 9.83; Al 0.03 6.58 9.89; Al 2.86 8.11 9.91; Al 2.85 1.69 9.93; N 0.11 6.72 11.76; N 2.90 1.80 11.80; N 2.69 4.93 11.95; N 5.49 0.03 11.96; Sc 1.96 0.04 12.31; Sc 4.77 4.92 12.34; Al 1.86 6.56 12.40; Al 4.76 8.15 12.40; Al 4.69 1.72 12.43; N 1.79 6.76 14.23; N 4.58 8.05 14.23; N 2.05 0.04 14.39; Sc 5.58 0.04 14.82; Sc 2.76 4.95 14.83; Al 0.01 6.62 14.92; Al 2.83 8.18 14.92"}, "run_times": ["r²SCAN+rVV10 relaxation of the film's bulk crystal in VASP (12 atoms): 1,844 s on 32 vCPUs (AMD EPYC).", "r²SCAN+rVV10, PBEsol, LDA, RPBE, TASK band edges of the film's bulk crystal in VASP (12 atoms): 82 s on 32 vCPUs (Intel Xeon).", "HSE06 band edges of the film's bulk crystal in VASP (12 atoms): 927 s on 32 vCPUs (AMD EPYC).", "r²SCAN+rVV10 Berry phases and PBEsol optical permittivity of the film's bulk crystal in VASP (12 atoms): 672 s on 32 vCPUs (AMD EPYC).", "r²SCAN+rVV10 relaxation of an electrode's bulk crystal in VASP (8 atoms): 752 s on 16 vCPUs (AMD EPYC).", "r²SCAN+rVV10 relaxation and single points of a molecule in VASP (2 atoms): 178 s on 16 vCPUs (AMD EPYC).", "search for an interface's structure with the learned potential PET-MAD, 2 runs (104 atoms): 495 to 572 s each on 32 vCPUs (AMD EPYC, Intel Xeon).", "first relaxation of a capacitor with the learned potential PET-MAD, 5 runs (128 to 152 atoms): 16 to 29 s each on 8 vCPUs (AMD EPYC).", "r²SCAN+rVV10 relaxation of a capacitor in VASP, with steps from PET-MAD, 8 runs (128 to 152 atoms): 1,398 to 3,572 s each on 32 vCPUs (AMD EPYC, Intel Xeon).", "search for a defect's site with the learned potential PET-MAD (152 atoms): 73 s on 32 vCPUs (Intel Xeon).", "r²SCAN+rVV10 single point of a capacitor in VASP, with Bader charges by critic2, 2 runs (151 to 152 atoms): 1,287 to 1,423 s each on 32 vCPUs (Intel Xeon).", "PBEsol, LDA, RPBE single points of a capacitor in VASP, 2 runs (151 to 152 atoms): 909 to 1,206 s each on 32 vCPUs (AMD EPYC, Intel Xeon).", "PBEsol single point of a capacitor in VASP, 2 runs (151 to 152 atoms): 941 to 1,070 s each on 32 vCPUs (Intel Xeon).", "r²SCAN+rVV10 single point of a capacitor with spin in VASP, 2 runs (151 to 152 atoms): 2,510 to 2,664 s each on 32 vCPUs (AMD EPYC).", "TASK single point of a capacitor in VASP (152 atoms): 976 s on 32 vCPUs (AMD EPYC).", "r²SCAN+rVV10 band edges and Berry phase of a crystal that repeats the film's middle in VASP (12 atoms): 92 s on 32 vCPUs (AMD EPYC)."]}